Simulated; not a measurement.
{"property": "cleavage with guests", "host": "Mo", "host_structure": "bcc", "plane": "(1 0 0)", "guest": "Sb on Mo sites", "coverage": "2.52 per nm², which is 1 in 4 of the plane's own cells", "series": ["The cleavage of bcc Mo on (1 0 0), with guests on Mo sites, 1 in 4 cells", "The cleavage of bcc Mo on (1 0 0), with Sb on Mo sites"], "definition": "The guests lie in an ordered sheet at the cut. The work of separation is the energy to part the crystal at a cut, per unit area, and so is the sum of the two new faces' energies. The rigid one moves the two sides apart with no atom relaxed, and the traction is its slope with the opening. The relaxed work's change for each guest is the guest's energy on the new face less that in the crystal, which is the segregation energy in Rice and Wang's theory of embrittlement. A negative one weakens the crystal. The number of guests is fixed, as in a fast fracture, and every cell is neutral. The relaxed work takes them from their lowest form in the crystal to their lowest on a face, and the rigid one parts the crystal as it has relaxed around them. The rigid values are those of one cut. The cut one layer further along, or one that leaves the guests on the other half, can be weaker. Other defects of the same atoms in the crystal, such as an interstitial guest beside a vacancy, weren't searched, and may be lower. The z axis is the plane's normal, so a slab's upper face is (1 0 0).", "method": "r²SCAN in VASP 6.6.1 (a patched build), on 40 sites that are 15.8 Å thick, in a cell of 6.30 × 6.30 Å, with about 12.5 Å of vacuum once they're apart. The learned potential PET-MAD ranked the plane's cuts, of which r²SCAN's lowest was taken, and searched the clean faces for a reconstruction in this cell. It then relaxed the guest from the faces' outermost Mo sites, and from each sort of Mo site in the crystal, in 22 relaxations. r²SCAN relaxed the lowest forms, and every value and structure here is DFT's. In the crystal the plane's lattice and the cell's lean were held, and its height relaxed on the coarser mesh, so the traction at no opening isn't quite zero. The guest was given no moment of its own in its relaxations. In the guest's relaxations, the host's own atoms were given moments only on a face whose clean form has some. Proposed forms in which a layer peels off, or a whole dense plane of a clean face slides onto other sites, were left out, since in a metastable crystal they begin another phase. The slab's middle, with 8 of its atoms, was held as in the crystal. The rest was relaxed on 18 k-points, and the energy is on 49 k-points, with Methfessel–Paxton smearing of 0.16 eV and, where its faces differ, a dipole correction. A relaxation had that only if the slab has a gap and its two vacuum levels differ by over 1 eV. The closed cell has the same points in the plane, and its cut was opened by lengthening its third vector, with fewer points along that as it opens, which can move the curve's tail by up to 3% of the work. All values are from plane waves to 600 eV and the PAW datasets Mo_sv_GW and Sb_d_GW. Stresses were corrected for the basis's Pulay stress. Moments, parallel on each face, were tried on any d elements among the atoms that lose bonds. A magnetic state is given if it's over 4 meV lower, so where moments are just setting in, a traction can be too high by a few per cent of the peak. PBEsol, RPBE and r²SCAN+rVV10 repeated the key energies, and the traction at r²SCAN's peak, as single points on its structures, strained to their own lattices, but for r²SCAN+rVV10, which is on r²SCAN's. The other functionals had the starting moments of r²SCAN's magnetic states, and tried no others. Bader's charges are from critic2. Neighbours are listed out to 3.33 Å, or to 1.22 times the nearest one's distance if that is more, and gaps are those on the k-mesh. There is no spin–orbit coupling, zero-point motion or temperature.", "known_errors": "On the cases calculated so far, the main method missed its check against published measurements, most of them taken from abstracts or at second hand: against solutes' measured enthalpies of segregation to elements' surfaces, the sign was right in 63 of 69. The size was off by 85% (0.33 eV) at the median of 30, and typically 1.7 times the measured one, and the order was right in 87% of the pairs whose measurements differ by over 30%. In a few tests, a finer k-mesh, a thicker slab or single points in a second code, our DFT code, moved a guest's change in the relaxed work by about 0.01 eV, or under 1% of its cell's work. A harder search of 9 random cases moved none by over 0.01 eV. Those forms are included, but a face, or a guest on a site, may have a lower one too. The changes in the rigid work and the traction depend far more on the guest's form, and on how it lies to the cut: with N in AlN, two equally low forms give the first as 0.0 and −1.0 eV. ", "doubts": ["Some of these results are doubtful; see the notes after them."], "change_in_the_relaxed_work_eV_per_guest": {"r2SCAN": -3.12, "PBEsol": -3.06, "RPBE": -3.0, "r2SCAN+rVV10": -3.14}, "agreement_on_that_change": "The methods agree on the sign. They span 0.14 eV, or 5% of their mean size.", "change_in_the_relaxed_work_percent": {"r2SCAN": -18.5, "PBEsol": -17.7, "RPBE": -20.0, "r2SCAN+rVV10": -16.9}, "change_in_the_rigid_work_eV_per_guest": {"r2SCAN": -3.09, "PBEsol": -2.94, "RPBE": -2.91, "r2SCAN+rVV10": -3.12}, "change_in_the_peak_traction_percent": {"r2SCAN": -15.0, "PBEsol": -13.8, "RPBE": -15.3, "r2SCAN+rVV10": -14.5}, "agreement_on_the_traction's_change": "The methods agree on the sign. They span 1.5 percentage points, or 10% of their mean size.", "relaxed_work_of_separation_J_per_m2": {"with_guests": {"r2SCAN": 5.55, "PBEsol": 5.83, "RPBE": 4.76, "r2SCAN+rVV10": 6.22}, "clean": {"r2SCAN": 6.81, "PBEsol": 7.08, "RPBE": 5.96, "r2SCAN+rVV10": 7.48}}, "peak_traction_GPa": {"with_guests": {"r2SCAN": 36.5, "PBEsol": 36.4, "RPBE": 31.4, "r2SCAN+rVV10": 38.1}, "clean": {"r2SCAN": 42.9, "PBEsol": 42.2, "RPBE": 37.1, "r2SCAN+rVV10": 44.6}}, "cut": {"bonds_broken_in_the_cell": "16 Mo–Mo of 2.73 Å, 8 Mo–Mo of 3.15 Å", "outermost_atoms": "4 Mo on both faces", "gap_between_its_atomic_planes_ang": 1.58}, "perfect_crystal_r2SCAN": {"space_group": "Im-3m (229)", "conventional_cell_to_which_the_indices_refer": {"a_ang": 3.151}, "atoms": [{"element": "Mo", "neighbours_ang": "8 Mo at 2.729, 6 Mo at 3.151", "bader_charge_e": 0.0}]}, "guest_in_the_crystal_r2SCAN": {"distance_from_the_cut's_middle_ang": 0.81, "neighbours_ang": "8 Mo at 2.795, 4 Mo at 3.151, 2 Mo at 3.169", "bader_charge_e": -0.48, "expansion_along_the_normal_on_the_coarser_mesh_ang": 0.07, "that_on_the_finer_mesh_estimated_from_its_remaining_stress_ang": 0.05, "starts_on_the_coarser_mesh": [{"start": "one of the search's", "ended": "as the one given"}], "structure": {"cell_ang": [[6.303, 0.0, 0.0], [0.0, 6.303, 0.0], [0.0, 0.0, 15.832]], "atoms_ang": ["Mo 1.544 -1.544 0.836", "Mo 3.151 -3.151 2.377", "Mo 4.727 -4.727 3.972", "Mo 6.303 -6.303 5.531", "Mo 7.879 -7.879 7.124", "Mo 9.454 -9.454 8.714", "Mo 11.030 -11.030 10.277", "Mo 12.606 -12.606 11.859", "Mo 14.150 -14.150 13.413", "Mo 1.544 1.544 0.836", "Mo 3.151 0.000 2.401", "Mo 4.727 -1.575 3.972", "Mo 6.303 -3.151 5.549", "Mo 7.879 -4.727 7.124", "Mo 9.454 -6.303 8.700", "Mo 11.030 -7.878 10.277", "Mo 12.606 -9.454 11.848", "Mo 14.150 -11.061 13.413", "Mo 15.757 -12.606 15.040", "Mo 4.758 -1.544 0.836", "Mo 6.303 -3.151 2.401", "Mo 7.878 -4.727 3.972", "Mo 9.454 -6.303 5.549", "Mo 11.030 -7.879 7.124", "Mo 12.606 -9.454 8.700", "Mo 14.181 -11.030 10.277", "Mo 15.757 -12.606 11.848", "Mo 17.364 -14.150 13.413", "Mo 18.908 -15.757 15.040", "Mo 4.758 1.544 0.836", "Mo 6.303 0.000 2.390", "Mo 7.878 -1.575 3.972", "Mo 9.454 -3.151 5.534", "Mo 11.030 -4.727 7.124", "Mo 12.606 -6.303 8.717", "Mo 14.181 -7.878 10.277", "Mo 15.757 -9.454 11.872", "Mo 17.364 -11.061 13.413", "Mo 18.908 -12.606 15.040", "Sb 15.757 -15.757 15.040"]}}, "guest_on_a_face_r2SCAN": {"face": "upper", "height_over_the_host's_outermost_atom_ang": 0.46, "neighbours_ang": "4 Mo at 2.913, 2 Mo at 3.180, 2 Mo at 3.190, 1 Mo at 3.419", "bader_charge_e": -0.5, "work_function_eV": {"upper_face": 3.6, "lower_face": 3.97}, "starts_on_the_coarser_mesh": [{"start": "one of the search's", "ended": "as the one given"}], "structure": {"cell_ang": [[6.303, 0.0, 0.0], [0.0, 6.303, 0.0], [0.0, 0.0, 26.7]], "atoms_ang": ["Mo 1.748 -1.398 6.360", "Mo 3.141 -3.161 7.794", "Mo 4.731 -4.724 9.408", "Mo 6.300 -6.305 10.954", "Mo 7.879 -7.879 12.553", "Mo 9.454 -9.454 14.128", "Mo 11.025 -11.026 15.722", "Mo 12.605 -12.606 17.223", "Mo 14.155 -14.153 18.903", "Mo 1.402 1.402 6.359", "Mo 3.161 0.010 7.795", "Mo 4.726 -1.577 9.410", "Mo 6.302 -3.153 10.955", "Mo 7.879 -4.727 12.553", "Mo 9.454 -6.303 14.128", "Mo 11.027 -7.881 15.723", "Mo 12.606 -9.453 17.248", "Mo 14.156 -11.055 18.902", "Mo 15.754 -12.600 20.272", "Mo 4.556 -1.747 6.364", "Mo 6.312 -3.142 7.795", "Mo 7.878 -4.727 9.407", "Mo 9.453 -6.304 10.955", "Mo 11.030 -7.879 12.553", "Mo 12.606 -9.454 14.128", "Mo 14.188 -11.023 15.723", "Mo 15.758 -12.605 17.248", "Mo 17.361 -14.153 18.907", "Mo 18.914 -15.760 20.272", "Mo 4.905 1.748 6.360", "Mo 6.294 -0.009 7.794", "Mo 7.882 -1.572 9.408", "Mo 9.452 -3.153 10.952", "Mo 11.030 -4.727 12.553", "Mo 12.606 -6.303 14.128", "Mo 14.186 -7.883 15.722", "Mo 15.757 -9.454 17.315", "Mo 17.361 -11.056 18.903", "Mo 18.904 -12.610 20.247", "Sb 15.758 -15.756 20.734"]}}, "clean_slab_r2SCAN": {"work_function_eV": 3.97, "largest_move_from_the_crystal's_sites_ang": 0.27, "gain_over_the_plane's_own_cell_by_reconstructing_J_per_m2": 0.15}, "rigid_opening_with_guests_r2SCAN": {"columns": ["opening_ang", "energy_J_per_m2", "traction_GPa", "largest_moment_muB"], "rows": ["0 | 0.0 | 0.66 | –", "0.25 | 0.407 | 27.1 | –", "0.45 | 1.039 | 35.0 | –", "0.61 | 1.615 | 36.5 | –", "0.65 | 1.761 | 36.4 | –", "0.9 | 2.641 | 33.5 | –", "1.4 | 4.082 | 23.8 | –", "2.2 | 5.397 | 10.7 | –", "apart | 6.325 | – | 0.57"]}, "rigid_opening_clean_r2SCAN": {"columns": ["opening_ang", "energy_J_per_m2", "traction_GPa", "largest_moment_muB"], "rows": ["0 | 0.0 | -0.46 | –", "0.25 | 0.418 | 31.0 | –", "0.45 | 1.153 | 40.9 | –", "0.65 | 2.0 | 42.9 | –", "0.9 | 3.052 | 40.6 | –", "1.4 | 4.792 | 29.3 | –", "2.2 | 6.391 | 12.4 | 0.62", "apart | 7.573 | – | 0.74"]}, "notes_on_the_results": {"doubts": ["From either of two starts, a single point for PBEsol's value kept under half the moments of the state that it repeats, so it may be another magnetic state's.", "From either of two starts, a single point for RPBE's value kept under half the moments of the state that it repeats, so it may be another magnetic state's.", "A trial of moments didn't converge, so a lower magnetic state may have been missed.", "r²SCAN gave the host's atoms at the faces moments of up to 0.74 μB, though the crystal isn't a magnet. It tends to overstate metals' magnetism."]}, "run_times": ["r²SCAN relaxation of the crystal, in VASP (1 atoms): 178 s on 16 vCPUs (AMD EPYC).", "a search of cuts and their faces on the learned potential PET-MAD (10 atoms): 68 s on 16 vCPUs (Intel Xeon).", "r²SCAN relaxation of a slab, in VASP (10 atoms): 504 s on 16 vCPUs (AMD EPYC).", "r²SCAN trial of moments, in VASP (10 atoms): 2,384 s on 16 vCPUs (AMD EPYC).", "r²SCAN relaxation of a slab, from a shake, in VASP (10 atoms): 1,091 s on 16 vCPUs (AMD EPYC).", "a search of faces in a wider cell on the learned potential PET-MAD (40 atoms): 252 s on 16 vCPUs (Intel Xeon).", "r²SCAN relaxation of a slab, in VASP, 3 runs (40 atoms): 1,081 to 3,987 s each on 32 vCPUs (AMD EPYC).", "r²SCAN trial of moments, in VASP (40 atoms): 6,161 s on 32 vCPUs (AMD EPYC).", "r²SCAN relaxation of a slab, from a shake, in VASP (40 atoms): 6,433 s on 32 vCPUs (AMD EPYC).", "a search of a guest's sites on the learned potential PET-MAD (40 atoms): 82 s on 16 vCPUs (AMD EPYC).", "r²SCAN single point of the closed cell, in VASP, 3 runs (40 atoms): 1,000 to 2,189 s each on 32 vCPUs (AMD EPYC).", "r²SCAN single point of a slab, in VASP, 4 runs (40 atoms): 3,680 to 15,984 s each on 32 vCPUs (AMD EPYC, Intel Xeon).", "r²SCAN single point of a partly opened cut, in VASP, 13 runs (40 atoms): 1,356 to 28,817 s each on 32 vCPUs (AMD EPYC, Intel Xeon).", "PBEsol relaxation of the crystal, in VASP (1 atoms): 78 s on 16 vCPUs (AMD EPYC).", "PBEsol single point of the closed cell, in VASP, 2 runs (40 atoms): 855 to 3,968 s each on 32 vCPUs (AMD EPYC, Intel Xeon).", "PBEsol single point of a slab, in VASP, 6 runs (40 atoms): 1,994 to 12,248 s each on 32 vCPUs (AMD EPYC, Intel Xeon).", "PBEsol single point of a partly opened cut, in VASP, 2 runs (40 atoms): 907 to 3,343 s each on 32 vCPUs (AMD EPYC, Intel Xeon).", "RPBE relaxation of the crystal, in VASP (1 atoms): 36 s on 16 vCPUs (AMD EPYC).", "RPBE single point of the closed cell, in VASP, 2 runs (40 atoms): 942 to 4,302 s each on 32 vCPUs (AMD EPYC, Intel Xeon).", "RPBE single point of a slab, in VASP, 6 runs (40 atoms): 1,734 to 6,997 s each on 32 vCPUs (AMD EPYC, Intel Xeon).", "RPBE single point of a partly opened cut, in VASP, 2 runs (40 atoms): 847 to 4,625 s each on 32 vCPUs (AMD EPYC).", "r²SCAN+rVV10 single point of the closed cell, in VASP, 2 runs (40 atoms): 1,224 to 3,095 s each on 32 vCPUs (AMD EPYC, Intel Xeon).", "r²SCAN+rVV10 single point of a slab, in VASP, 4 runs (40 atoms): 1,966 to 15,930 s each on 32 vCPUs (AMD EPYC, Intel Xeon).", "r²SCAN+rVV10 single point of a partly opened cut, in VASP, 2 runs (40 atoms): 1,623 to 3,473 s each on 32 vCPUs (AMD EPYC, Intel Xeon).", "r²SCAN relaxation of the crystal with its guest, in VASP (40 atoms): 16,928 s on 32 vCPUs (AMD EPYC)."]}